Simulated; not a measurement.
{"formula": "Ti3Sb2", "space_group": "Pnma", "property": "magnetic ground state among collinear orders", "method": {"name": "r²SCAN", "program": "dft", "known_error": "On metals with no moment on V to Ni or in an f shell in our tests, it told rightly whether a magnet has a net moment or is an antiferromagnet in 4 of 7, gave moments to 7 of 18 that have no magnetic order, and made weak magnets' moments several times too large. Its competing phases and elements may have used any of our builds. Put on one zero, their energies agreed within 0.13 meV per atom in nine of ten, but about one magnetic run in fifty ended in another state."}, "notes": ["The moments are spins alone, and a site's is that within a sphere whose radius is about 0.4 of its atom's shortest bond.", "A label such as Ti1 counts that element's sites, in the structure's order.", "The values with spin–orbit coupling rest on a further run, with no atom moved and the spins started along c. All the others leave it out.", "r²SCAN can give a metal moments that are too large, or that the real one lacks, and can choose the wrong order."], "caution": "Some of these results are doubtful; see the notes after them.", "structure": {"cell": {"a": 10.712, "b": 3.841, "c": 9.757}, "sites": [["Ti", "4c", 0.0414, 0.25, 0.1189], ["Ti", "4c", 0.2116, 0.25, 0.7856], ["Ti", "4c", 0.3632, 0.25, 0.0876], ["Sb", "4c", 0.3045, 0.25, 0.4948], ["Sb", "4c", 0.4669, 0.25, 0.8258]], "relaxed_in": "r²SCAN", "starting_structure": "a guess, made by putting other elements into a known structure and scaling its cell"}, "values": {"magnetic_order": "antiferromagnetic", "kind_of_order_is_decided_in_this_method": true, "net_moment_μB_per_formula_unit": 0.0, "site_moments_μB": {"Ti1": [0.3, -0.3], "Ti2": [0.43, -0.43], "Ti3": [0.71, -0.71]}, "with_spin_orbit": {"sizes_of_spin_moments_μB": {"Ti": {"from": 0.3, "to": 0.71}}}, "without_it_on_the_same_k_points": {"sizes_of_spin_moments_μB": {"Ti": {"from": 0.3, "to": 0.71}}}, "list_of_orders": [{"order": "the ground state's order (spins opposed in none of the Ti2–Ti3 pairs at 2.85 Å, all of the Ti1–Ti1 pairs at 3.12 Å, all of the Ti2–Ti3 pairs at 3.40 Å, none of the Ti3–Ti3 pairs at 3.80 Å and all at 3.84 Å)", "energy_meV_per_magnetic_atom": -14.9}, {"order": "spins opposed in none of the Ti2–Ti3 pairs at 2.85 Å, half at 3.40 Å, none of the Ti3–Ti3 pairs at 3.80 Å and half at 3.84 Å (0.2 to 0.7 μB on only 3/4 of the Ti)", "energy_meV_per_magnetic_atom": -8.4}, {"order": "spins opposed in none of the Ti2–Ti3 pairs at 2.85 Å, none at 3.40 Å, none of the Ti3–Ti3 pairs at 3.80 Å and all at 3.84 Å (0.3 to 0.7 μB on only 2/3 of the Ti)", "energy_meV_per_magnetic_atom": -8.1}, {"order": "parallel spins (0.3 to 0.6 μB on only 2/3 of the Ti)", "energy_meV_per_magnetic_atom": 0}]}, "ground_state": {"method": "r²SCAN", "program": "dft", "energy_above_hull_meV_per_atom": 28}, "notes_on_the_results": {"notes": ["By their coarse meshes of k-points, the list's energies can be several meV off.", "Spins are parallel out to 2.84 Å, and opposed in all of the Ti2–Ti3 pairs at 3.36 Å and in none of the Ti2–Ti2 pairs at 3.84 Å. That leaves out the Ti atoms with smaller moments.", "This is the lowest state found from 52 collinear starts. The list's distances and energies, per magnetic atom, are from rougher runs with fewer k-points, on the structure relaxed from parallel spins. With the two compared states relaxed and with the full k-points, this state lies 16.5 meV per magnetic atom below parallel spins. The list leaves out further states, from −4.9 up. The atoms that count as magnetic here are 2/3 of the Ti."]}}